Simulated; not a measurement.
{"property": "how strain changes a point defect's energies", "host": "θ-Al2O3", "formula": "Al2O3", "defect": "an interstitial H paired with an interstitial H", "symbol": "H_i–H_i", "method": "Plane-wave PAW DFT, in a supercell of 190 sites with one k-point away from Γ, Gaussian smearing of 0.01 eV and no symmetry, at 0 K and without vibrations, dispersion or spin–orbit coupling. Each charge starts from its own lowest site, structure and spin, which a search of many sites, rebonded shapes and random moves had found in r²SCAN and HSE06, without strain and with an older build. HSE06 relaxed the atoms to 0.005 eV/Å without strain, and to 0.01 at each strain of the series. DD-r²SCAN and r²SCAN each moved the atoms again, without strain. Each method has its own lattice and elastic constants, and its cutoff's middle is 510 eV in HSE06, 570 eV in DD-r²SCAN and 570 eV in r²SCAN. DD-r²SCAN is a dielectric-dependent global hybrid on r²SCAN, whose 33.2% of exact exchange is the inverse of r²SCAN's optical permittivity. Each relaxed cell was searched for lower electronic states. A strained one starts from the unstrained structure and magnetic order, so another form may come lower under strain. Dipoles come from the stress less the perfect supercell's, averaged over the defect's own symmetry. Charged formation energies have Kumagai and Oba's correction, with r²SCAN's static permittivity and its slope in the strain. Their dipoles take the band edge's own slope, in place of the program's estimated offset.", "known_error": "Against measurements, and as a share of their mean size, HSE06 missed the volumes of 12 dopants in Si, Ge, GaAs and diamond by 20% on average, the pressure shifts of 16 levels in Si, Ge, GaAs and InP by 19%, and the traceless dipoles of 6 defects in Si and diamond by 26%, with every clear sign right. Most of those levels' shifts are largely the band's own. No other host was checked, and so no oxide or nitride.", "definitions": "Strain and stress are positive in tension. The conventional cell's a lies along x and its b in the plane of x and y, and tensors are listed as xx, yy, zz, yz, xz and xy. The elastic dipole is minus the formation energy's slope in the strain, with the atoms' chemical potentials fixed. The relaxation volume is that energy's slope in the pressure, where 1 Å³ is 6.24 meV/GPa. It's the crystal's change of volume at a fixed number of sites. An atom's listed neighbours are only its nearest, and may leave out bonds that are over about a tenth longer. A charged defect's values depend on where its electrons go, and have the Fermi level tied to the valence band's top unless they name the conduction band. Where a strain splits either edge, dipoles and slopes take its mean, while the series takes the highest valence state and the lowest conduction one. Under biaxial strain the crystal is a film on the named plane with a free face, and under uniaxial stress a bar along the named direction with free sides, both by linear elasticity. The values hold only for the printed form and its copies under the host's symmetry. Any form on an unlike site or along an unlike bond wasn't strained, though it can lie close in energy and have slopes of the other sign.", "notes": ["At the charge +2: In the search this pair lay above its separated parts at every Fermi level, so it isn't bound, and would last only while they can't move.", "At the charge -2: In the search this pair lay above its separated parts at every Fermi level, so it isn't bound, and would last only while they can't move."], "host_crystal": {"space_group": "C2/m", "a_b_c_Å": {"HSE06": [11.802, 2.908, 5.615], "DD-r²SCAN": [11.706, 2.886, 5.578], "r²SCAN": [11.809, 2.91, 5.621]}, "β_in_HSE06_degrees": 104.1, "volume_per_atom_Å3": {"HSE06": 9.35, "DD-r²SCAN": 9.14, "r²SCAN": 9.37}, "bulk_modulus_GPa": {"HSE06": 203, "DD-r²SCAN": 219, "r²SCAN": 203}, "elastic_constants_in_HSE06_GPa": {"C11": 295, "C12": 123, "C13": 148, "C15": -30, "C22": 427, "C23": 72, "C25": 16, "C33": 443, "C35": 16, "C44": 81, "C46": 23, "C55": 112, "C66": 132}, "band_gap_eV": {"HSE06": 6.6, "DD-r²SCAN": 8.9, "r²SCAN": 5.57}, "gap_under_pressure_meV_per_GPa": {"HSE06": 45.4, "DD-r²SCAN": 45.2, "r²SCAN": 44.9}, "dipole_to_add_per_unit_charge_for_the_conduction_band_in_HSE06_eV": [8.7, 9.1, 10.5, 0.0, -1.7, 0.0]}, "states": [{"charge": 2, "net_spin_μB": 0, "structure_in_HSE06": {"point_group_within_0.1_Å": "m", "in_words": "One H lies between the sites, with 1 O at 0.97 Å. A second has the same distances.", "nearest_atoms_Å": ["H 0.00 1.48 0.00", "H 0.00 -1.48 0.00", "O -0.96 -1.46 0.14", "O -0.96 1.43 0.14"]}, "Bader_charges_and_volumes_in_HSE06": "H +0.60 e and 1.6 Å³; H +0.60 e and 1.6 Å³; the perfect host's Al +2.58 e and 3.3 Å³; the perfect host's O -1.72 e and 13.4 Å³", "elastic_dipole_eV": {"HSE06": [7.3, 8.0, 4.7, 0.0, 6.6, 0.0], "DD-r²SCAN": [8.0, 8.4, 4.3, 0.0, 7.1, 0.0], "r²SCAN": [7.1, 7.9, 4.7, 0.0, 6.4, 0.0]}, "relaxation_volume_Å3": {"HSE06": 5.6, "DD-r²SCAN": 5.4, "r²SCAN": 5.4}, "relaxation_volume_with_the_Fermi_level_at_the_conduction_band_Å3": {"HSE06": 20.1, "DD-r²SCAN": 19.9, "r²SCAN": 19.8}, "slopes_of_the_formation_energy": {"meV_per_%_of_biaxial_strain": {"(0 0 1)": {"HSE06": -142, "DD-r²SCAN": -156, "r²SCAN": -139}}, "meV_per_%_of_strain_under_uniaxial_stress": {"[1 0 0]": {"HSE06": -61, "DD-r²SCAN": -70, "r²SCAN": -60}}}}, {"charge": 0, "net_spin_μB": 0, "structure_in_HSE06": {"point_group_within_0.1_Å": "m", "in_words": "One H lies between the sites, with 1 H at 0.74 Å, 3 O at 1.86 to 1.97 Å and 2 Al at 1.92 Å. One H lies between the sites, with 1 H at 0.74 Å, 2 O at 1.90 Å, 2 Al at 1.90 Å, 1 O at 2.08 Å and 1 O at 2.26 Å.", "nearest_atoms_Å": ["H 0.13 0.00 -0.34", "H -0.14 0.00 0.34", "O 1.94 0.00 0.12", "O -0.79 1.48 1.34", "O -0.79 -1.48 1.34", "Al -1.15 1.43 -0.40", "Al -1.15 -1.43 -0.40", "O 0.19 -1.47 -1.64", "O 0.19 1.47 -1.64", "O -2.13 0.00 -0.71"]}, "Bader_charges_and_volumes_in_HSE06": "H -0.03 e and 2.8 Å³; H -0.04 e and 3.0 Å³", "elastic_dipole_eV": {"HSE06": [10.4, 5.3, 6.4, 0.0, -1.0, 0.0], "DD-r²SCAN": [11.1, 5.7, 6.8, 0.0, -1.0, 0.0], "r²SCAN": [10.5, 5.4, 6.5, 0.0, -1.0, 0.0]}, "relaxation_volume_Å3": {"HSE06": 6.1, "DD-r²SCAN": 6.0, "r²SCAN": 6.2}, "slopes_of_the_formation_energy": {"meV_per_%_of_biaxial_strain": {"(0 0 1)": {"HSE06": -122, "DD-r²SCAN": -131, "r²SCAN": -124}}, "meV_per_%_of_strain_under_uniaxial_stress": {"[1 0 0]": {"HSE06": -67, "DD-r²SCAN": -73, "r²SCAN": -68}}}}, {"charge": -2, "net_spin_μB": 0, "structure_in_HSE06": {"point_group_within_0.1_Å": "-1", "in_words": "One H lies between the sites, with 2 Al at 1.63 to 1.65 Å. A second has the same distances. The host's other largest moves are O by 0.34 Å and O by 0.34 Å.", "nearest_atoms_Å": ["H 0.58 -0.70 0.75", "H -0.57 0.70 -0.75", "Al -1.54 -0.57 -1.07", "Al 1.55 0.57 1.07", "Al -1.51 2.01 -1.08", "Al 1.52 -2.01 1.07", "O -1.53 -0.77 0.69", "O 1.53 0.77 -0.69"]}, "Bader_charges_and_volumes_in_HSE06": "H -0.79 e and 6.0 Å³; H -0.79 e and 6.0 Å³", "elastic_dipole_eV": {"HSE06": [16.8, 4.8, 19.8, 0.9, -7.5, 0.1], "DD-r²SCAN": [17.7, 5.0, 20.9, 1.1, -8.0, 0.2], "r²SCAN": [17.4, 4.9, 19.9, 1.0, -7.3, 0.2]}, "relaxation_volume_Å3": {"HSE06": 10.8, "DD-r²SCAN": 10.5, "r²SCAN": 11.0}, "relaxation_volume_with_the_Fermi_level_at_the_conduction_band_Å3": {"HSE06": -3.8, "DD-r²SCAN": -4.0, "r²SCAN": -3.4}, "slopes_of_the_formation_energy": {"meV_per_%_of_biaxial_strain": {"(0 0 1)": {"HSE06": -102, "DD-r²SCAN": -104, "r²SCAN": -109}}, "meV_per_%_of_strain_under_uniaxial_stress": {"[1 0 0]": {"HSE06": -70, "DD-r²SCAN": -72, "r²SCAN": -76}}}}], "levels": [{"transition": "(+2/0)", "above_the_valence_band_eV": {"HSE06": 3.47, "DD-r²SCAN": 4.61, "r²SCAN": 2.54}, "growth_of_its_distance_from_the_valence_band_meV_per_GPa": {"HSE06": 2, "DD-r²SCAN": 2, "r²SCAN": 2}, "growth_of_its_distance_from_the_conduction_band_meV_per_GPa": {"HSE06": 44, "DD-r²SCAN": 43, "r²SCAN": 43}}, {"transition": "(0/-2)", "above_the_valence_band_eV": {"HSE06": 5.07, "DD-r²SCAN": 6.3, "r²SCAN": 4.21}, "growth_of_its_distance_from_the_valence_band_meV_per_GPa": {"HSE06": 15, "DD-r²SCAN": 14, "r²SCAN": 15}, "growth_of_its_distance_from_the_conduction_band_meV_per_GPa": {"HSE06": 31, "DD-r²SCAN": 31, "r²SCAN": 30}}], "agreement_of_the_methods": "Each of the defect's volumes and slopes has 3 methods. Of the 14 that aren't close to zero, they agree on every sign, and their range is a median 7% of the largest size. They agree on the order of the charges' volumes.", "series_in_HSE06": {"hydrostatic_pressure": {"volume_change_%": [-1.5, 0.0, 1.5], "pressure_GPa": [3.14, 0.0, -2.96], "band_gap_eV": [6.74, 6.601, 6.464], "charge_+2": {"change_in_formation_energy_meV": [106, 0, -106], "the_same_at_the_conduction_band_meV": [385, 0, -379], "mean_distance_from_H_to_its_1_nearest_O_Å": [0.969, 0.968, 0.968]}, "charge_0": {"change_in_formation_energy_meV": [119, 0, -114], "mean_distance_from_H_to_its_1_nearest_H_Å": [0.736, 0.737, 0.738]}, "charge_-2": {"change_in_formation_energy_meV": [208, 0, -201], "mean_distance_from_H_to_its_2_nearest_Al_Å": [1.636, 1.641, 1.646]}, "(+2/0)_above_the_valence_band_eV": [3.473, 3.466, 3.462], "(0/-2)_above_the_valence_band_eV": [5.117, 5.072, 5.029]}, "biaxial_strain_on_(0 0 1)": {"strain_%": [-2.0, -1.0, 0.0, 1.0, 2.0], "stress_GPa": [-8.42, -4.26, 0.0, 4.25, 8.42], "volume_change_per_unit_strain": 1.5, "band_gap_eV": [6.832, 6.719, 6.601, 6.475, 6.341], "rise_of_the_valence_top_beyond_its_mean_slope_meV": [-4, 0, 0, 0, -1], "charge_+2": {"change_in_formation_energy_meV": [310, 149, 0, -136, -263], "the_same_at_the_conduction_band_meV": [773, 386, 0, -388, -782], "mean_distance_from_H_to_its_1_nearest_O_Å": [0.969, 0.969, 0.968, 0.968, 0.968]}, "charge_0": {"change_in_formation_energy_meV": [274, 129, 0, -117, -224], "mean_distance_from_H_to_its_1_nearest_H_Å": [0.738, 0.737, 0.737, 0.736, 0.735]}, "charge_-2": {"change_in_formation_energy_meV": [244, 110, 0, -98, -191], "mean_distance_from_H_to_its_2_nearest_Al_Å": [1.624, 1.632, 1.641, 1.65, 1.659]}, "(+2/0)_above_the_valence_band_eV": [3.448, 3.456, 3.466, 3.476, 3.485], "(0/-2)_above_the_valence_band_eV": [5.057, 5.062, 5.072, 5.082, 5.089]}, "uniaxial_stress_along_[1 0 0]": {"strain_%": [-1.0, 0.0, 1.0], "stress_GPa": [-2.06, 0.0, 2.1], "volume_change_per_unit_strain": 0.44, "band_gap_eV": [6.627, 6.601, 6.574], "charge_+2": {"change_in_formation_energy_meV": [62, 0, -60], "the_same_at_the_conduction_band_meV": [114, 0, -113], "mean_distance_from_H_to_its_1_nearest_O_Å": [0.968, 0.968, 0.969]}, "charge_0": {"change_in_formation_energy_meV": [71, 0, -64], "mean_distance_from_H_to_its_1_nearest_H_Å": [0.737, 0.737, 0.737]}, "charge_-2": {"change_in_formation_energy_meV": [72, 0, -63], "mean_distance_from_H_to_its_2_nearest_Al_Å": [1.645, 1.641, 1.638]}, "(+2/0)_above_the_valence_band_eV": [3.471, 3.466, 3.464], "(0/-2)_above_the_valence_band_eV": [5.073, 5.072, 5.072]}}, "run_times": ["HSE06 relaxation and search for lower states of the perfect supercell, in the DFT code (190 atoms): 25 s on one H200.", "HSE06 relaxation and search for lower states, in the DFT code, 2 runs (192 atoms): 25 to 32 s each on one H200.", "HSE06 relaxations and searches for lower states under strain of the perfect supercell, in the DFT code, 3 runs (190 atoms): 43 to 73 s each on one H200.", "HSE06 relaxations and searches for lower states under strain, in the DFT code, 3 runs (192 atoms): 150 to 171 s each on one H200.", "HSE06 relaxation and search for lower states, in the DFT code (192 atoms): 26 s on one H100.", "DD-r²SCAN relaxation and search for lower states of the perfect supercell, in the DFT code (190 atoms): 34 s on one H200.", "DD-r²SCAN relaxation and search for lower states, in the DFT code, 3 runs (192 atoms): 34 to 42 s each on one H200.", "r²SCAN relaxation and search for lower states of the perfect supercell, in the DFT code (190 atoms): 121 s on 8 vCPUs (AMD EPYC).", "r²SCAN relaxation and search for lower states, in the DFT code, 3 runs (192 atoms): 92 to 102 s each on 8 vCPUs (AMD EPYC)."]}